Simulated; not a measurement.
{"formula": "La2Pt2O5", "space_group": "P4_2/m", "property": "effective masses", "method": {"name": "r²SCAN without spin–orbit coupling or phonons, as the bare bands' conductivity masses, averaged over each edge's carriers at 300 K", "program": "The DFT code and BoltzTraP2 26.3.1"}, "notes": ["A carrier's mass is the harmonic mean over directions.", "The distance to the next band is the least at one k-point, among the states within 0.1 eV of the edge.", "Spin–orbit coupling on its heavy atoms can change the masses markedly.", "Coordinates of k are in the reciprocal axes of the conventional cell.", "The remaining notes are on the crystal's structure and ground state.", "In our tests on compounds of Rh, Ir, Pd, Pt or Au with oxygen or a halogen, the gap in r²SCAN was typically 30 to 50% narrower than HSE06's, which may itself be too wide."], "caution": "Some of these results are doubtful; see the notes after them.", "structure": {"cell": {"a": 6.752, "c": 5.601}, "sites": [["La", "4j", 0.1065, 0.2615, 0], ["Pt", "4j", 0.4024, 0.6918, 0], ["O", "2e", 0, 0, 0.25], ["O", "8k", 0.2004, 0.5929, 0.2429]], "relaxed_in": "r²SCAN", "starting_structure": "a guess, made by putting other elements into another crystal's structure, and relaxing or resizing it with learned potentials"}, "values": {"electron_mass_mₑ": 1.3, "electron_masses_by_direction_mₑ": {"in the ab plane": 1.7, "along c": 0.88}, "electron_density_of_states_mass_mₑ": 1.3, "effective_density_of_conduction_states_at_300_K_per_cm3": 3.6e+19, "conduction_bottom_at": "Γ", "distance_to_the_next_conduction_band_eV": 0.67, "hole_mass_mₑ": 5.0, "hole_masses_by_direction_mₑ": {"in the ab plane": 5.2, "along c": 4.8}, "hole_density_of_states_mass_mₑ": 7.7, "effective_density_of_valence_states_at_300_K_per_cm3": 5.4e+20, "valence_top_at": "near k = (0.41, 0.3, 0)", "distance_to_the_next_valence_band_eV": 0.02}, "ground_state": {"method": "r²SCAN", "program": "dft", "energy_above_hull_meV_per_atom": 0, "magnetic_order": "none"}, "notes_on_the_results": {"notes": ["HSE06 puts the conduction bottom at M, so the electrons' masses may differ from these."], "on_the_method": {"known_error": "We have no test on bands as narrow as its holes', whose masses depend strongly on the functional, and whose real carriers often hop as small polarons."}}, "run_times": {"this_property": ["r²SCAN single point with band energies, 3 runs (18 atoms, 36 k-points): from 7 s (bands at 1 k-point) to 14 s (bands at 33 k-points) on 4 vCPUs (AMD EPYC), summing to 30 s.", "r²SCAN single point with band energies, 4 runs (18 atoms, 36 k-points): from 17 s (bands at 242 k-points) to 28 s (bands at 214 k-points) on 16 vCPUs (AMD EPYC), summing to 88 s.", "BoltzTraP2, band interpolation and Boltzmann transport (18 atoms, 7 bands, 452 irreducible k-points): 13 s on 4 vCPUs (AMD EPYC).", "Together these used 26 vCPU-minutes."]}}